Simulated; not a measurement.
{"series": "Paramagnetic pairs with Zn on a site of Ga in β-Ga₂O₃, at the charge 0", "what_changes": "its partner (a small v is a vacancy)", "about": "These values are gathered from the members' own records, and the series may have further members that aren't given here. A pair of members is compared in the methods that have both. The methods disagree on it if two put it in opposite orders, each by more than any stated margin, and it's otherwise too close to tell if one is within that margin. Signs are counted likewise. A percentage is null where the mean size is within the margin. Agreement between methods doesn't show that they're right.", "quantities": [{"quantity": "the principal hyperfine coupling of ⁶⁹Ga, for the shell and along the axis where it's largest in HSE06, in MHz", "methods_and_checks": ["These are calculated by DFT in VASP, in HSE06, a dielectric-dependent PBE0, r²SCAN and PBEsol, all at HSE06's static structure, with no spin–orbit coupling. Even in the hybrids, a small isotropic part can be off by tens of per cent or more for that reason, as each record's tests on radicals show. Each cell has one k-point. For the same spin density a coupling goes as 1/S. Against measured couplings, HSE06's median error in size was 7% for nuclei other than transition-metal guests' own, which passed our check, and 39% for those, which missed it: d³ and d⁵ ions were too small, and the d⁷ and d⁸ ions of Co, Ni and Cu too large."], "members": [{"member": "Al_Ga, S = 1/2", "note": "on site 1 of Ga's 2 kinds (4 O at a mean 1.84 Å in the crystal) and site 2 of Ga's 2 kinds (6 O at a mean 2.00 Å in the crystal)", "HSE06": -67.6, "DD-PBE0": -67.5, "r²SCAN": -67.6, "PBEsol": -53.6}, {"member": "C_O, S = 1/2", "note": "on site 1 of Ga's 2 kinds (4 O at a mean 1.84 Å in the crystal) and site 3 of O's 3 kinds (3 Ga at a mean 1.87 Å in the crystal)", "HSE06": 91.9, "DD-PBE0": 90.6, "r²SCAN": 108.0, "PBEsol": 117.0}, {"member": "Fe_Ga, S = 2", "note": "on site 1 of Ga's 2 kinds (4 O at a mean 1.84 Å in the crystal) and site 2 of Ga's 2 kinds (6 O at a mean 2.00 Å in the crystal)", "HSE06": 12.5, "DD-PBE0": 12.6, "r²SCAN": 13.3, "PBEsol": 15.4}, {"member": "In_Ga, S = 1/2", "note": "on site 1 of Ga's 2 kinds (4 O at a mean 1.84 Å in the crystal) and site 2 of Ga's 2 kinds (6 O at a mean 2.00 Å in the crystal)", "HSE06": -52.1, "DD-PBE0": -51.6, "r²SCAN": -52.0, "PBEsol": -50.4}, {"member": "Li_Ga, S = 1/2", "note": "on site 1 of Ga's 2 kinds (4 O at a mean 1.84 Å in the crystal) and site 1 of Ga's 2 kinds (4 O at a mean 1.84 Å in the crystal)", "HSE06": -77.2, "DD-PBE0": -77.3, "r²SCAN": -79.2, "PBEsol": -68.3}, {"member": "Mg_Ga, S = 1", "note": "on site 1 of Ga's 2 kinds (4 O at a mean 1.84 Å in the crystal) and site 2 of Ga's 2 kinds (6 O at a mean 2.00 Å in the crystal); another state is close", "HSE06": -38.8, "DD-PBE0": -38.7, "r²SCAN": -39.4, "PBEsol": -34.0}, {"member": "S_O, S = 1/2", "note": "on site 1 of Ga's 2 kinds (4 O at a mean 1.84 Å in the crystal) and site 1 of O's 3 kinds (3 Ga at a mean 1.91 Å in the crystal); never the lowest charge", "HSE06": -51.8, "DD-PBE0": -51.7, "r²SCAN": -56.3, "PBEsol": -46.6}, {"member": "v_O, S = 1/2", "note": "on site 1 of O's 3 kinds (3 Ga at a mean 1.91 Å in the crystal) and site 2 of Ga's 2 kinds (6 O at a mean 2.00 Å in the crystal); never the lowest charge", "HSE06": 2618.0, "DD-PBE0": 2636.0, "r²SCAN": 2597.0, "PBEsol": 2192.0}], "agreement": {"margin": 1.0, "all methods": {"on_each_member's_sign": {"agree": 8, "disagree": 0}, "on_each_pair's_order": {"agree": 27, "disagree": 1}}, "DD-PBE0 against HSE06": {"on_each_member's_sign": {"agree": 8, "disagree": 0}, "on_each_pair's_order": {"agree": 27, "disagree": 0, "too_close_to_tell": 1}, "mean_difference": 2.19, "mean_absolute_difference_as_percent_of_the_mean_size": 0.7, "mean_absolute_difference_in_changes_between_members_as_percent_of_their_mean_size": 0.7}, "r²SCAN against HSE06": {"on_each_member's_sign": {"agree": 8, "disagree": 0}, "on_each_pair's_order": {"agree": 27, "disagree": 0, "too_close_to_tell": 1}, "mean_difference": -1.39, "mean_absolute_difference_as_percent_of_the_mean_size": 1.5, "mean_absolute_difference_in_changes_between_members_as_percent_of_their_mean_size": 1.5}, "PBEsol against HSE06": {"on_each_member's_sign": {"agree": 8, "disagree": 0}, "on_each_pair's_order": {"agree": 27, "disagree": 0, "too_close_to_tell": 1}, "mean_difference": -45.4, "mean_absolute_difference_as_percent_of_the_mean_size": 16.2, "mean_absolute_difference_in_changes_between_members_as_percent_of_their_mean_size": 16.3}}}, {"quantity": "the principal hyperfine coupling of ¹⁷O, for the shell and along the axis where it's largest in HSE06, in MHz", "methods_and_checks": ["These are calculated by DFT in VASP, in HSE06, a dielectric-dependent PBE0, r²SCAN and PBEsol, all at HSE06's static structure, with no spin–orbit coupling. Even in the hybrids, a small isotropic part can be off by tens of per cent or more for that reason, as each record's tests on radicals show. Each cell has one k-point. For the same spin density a coupling goes as 1/S. Against measured couplings, HSE06's median error in size was 7% for nuclei other than transition-metal guests' own, which passed our check, and 39% for those, which missed it: d³ and d⁵ ions were too small, and the d⁷ and d⁸ ions of Co, Ni and Cu too large."], "members": [{"member": "Al_Ga, S = 1/2", "note": "on site 1 of Ga's 2 kinds (4 O at a mean 1.84 Å in the crystal) and site 2 of Ga's 2 kinds (6 O at a mean 2.00 Å in the crystal)", "HSE06": -292.0, "DD-PBE0": -298.0, "r²SCAN": -285.0, "PBEsol": -180.0}, {"member": "C_O, S = 1/2", "note": "on site 1 of Ga's 2 kinds (4 O at a mean 1.84 Å in the crystal) and site 3 of O's 3 kinds (3 Ga at a mean 1.87 Å in the crystal)", "HSE06": -30.2, "DD-PBE0": -30.4, "r²SCAN": -38.9, "PBEsol": -24.6}, {"member": "Fe_Ga, S = 2", "note": "on site 1 of Ga's 2 kinds (4 O at a mean 1.84 Å in the crystal) and site 2 of Ga's 2 kinds (6 O at a mean 2.00 Å in the crystal)", "HSE06": -24.2, "DD-PBE0": -24.3, "r²SCAN": -26.8, "PBEsol": -23.0}, {"member": "In_Ga, S = 1/2", "note": "on site 1 of Ga's 2 kinds (4 O at a mean 1.84 Å in the crystal) and site 2 of Ga's 2 kinds (6 O at a mean 2.00 Å in the crystal)", "HSE06": -308.0, "DD-PBE0": -312.0, "r²SCAN": -310.0, "PBEsol": -182.0}, {"member": "Li_Ga, S = 1/2", "note": "on site 1 of Ga's 2 kinds (4 O at a mean 1.84 Å in the crystal) and site 1 of Ga's 2 kinds (4 O at a mean 1.84 Å in the crystal)", "HSE06": -286.0, "DD-PBE0": -290.0, "r²SCAN": -296.0, "PBEsol": -214.0}, {"member": "Mg_Ga, S = 1", "note": "on site 1 of Ga's 2 kinds (4 O at a mean 1.84 Å in the crystal) and site 2 of Ga's 2 kinds (6 O at a mean 2.00 Å in the crystal); another state is close", "HSE06": -152.0, "DD-PBE0": -154.0, "r²SCAN": -157.0, "PBEsol": -104.0}, {"member": "S_O, S = 1/2", "note": "on site 1 of Ga's 2 kinds (4 O at a mean 1.84 Å in the crystal) and site 1 of O's 3 kinds (3 Ga at a mean 1.91 Å in the crystal); never the lowest charge", "HSE06": -28.2, "DD-PBE0": -28.1, "r²SCAN": -31.3, "PBEsol": -28.6}, {"member": "v_O, S = 1/2", "note": "on site 1 of O's 3 kinds (3 Ga at a mean 1.91 Å in the crystal) and site 2 of Ga's 2 kinds (6 O at a mean 2.00 Å in the crystal); never the lowest charge", "HSE06": -72.3, "DD-PBE0": -72.7, "r²SCAN": -73.4, "PBEsol": -65.4}], "agreement": {"margin": 1.0, "all methods": {"on_each_member's_sign": {"agree": 8, "disagree": 0}, "on_each_pair's_order": {"agree": 25, "disagree": 3}}, "DD-PBE0 against HSE06": {"on_each_member's_sign": {"agree": 8, "disagree": 0}, "on_each_pair's_order": {"agree": 28, "disagree": 0}, "mean_difference": -2.08, "mean_absolute_difference_as_percent_of_the_mean_size": 1.4, "mean_absolute_difference_in_changes_between_members_as_percent_of_their_mean_size": 1.8}, "r²SCAN against HSE06": {"on_each_member's_sign": {"agree": 8, "disagree": 0}, "on_each_pair's_order": {"agree": 27, "disagree": 1}, "mean_difference": -3.19, "mean_absolute_difference_as_percent_of_the_mean_size": 3.3, "mean_absolute_difference_in_changes_between_members_as_percent_of_their_mean_size": 4.0}, "PBEsol against HSE06": {"on_each_member's_sign": {"agree": 8, "disagree": 0}, "on_each_pair's_order": {"agree": 25, "disagree": 3}, "mean_difference": 46.4, "mean_absolute_difference_as_percent_of_the_mean_size": 31.2, "mean_absolute_difference_in_changes_between_members_as_percent_of_their_mean_size": 40.4}}}]}